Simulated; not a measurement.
{"series": "The 180° wall on (21-30), an IDB* with a kink every 2½ cells, whose step moves those kinks, in AlN, a bulk crystal strained across its polar axis, by −2% in both directions, with c relaxed, as in a film, with a defect at (0.333, 0.667, 0) of the non-polar parent's cell, in a supercell of 216 sites", "what_changes": "the defect", "about": "These values are gathered from the members' own records, and the series may have further members that aren't given here. A pair of members is compared in the methods that have both. The methods disagree on it if two put it in opposite orders, each by more than any stated margin, and it's otherwise too close to tell if one is within that margin. Signs are counted likewise. A percentage is null where the mean size is within the margin. Agreement between methods doesn't show that they're right.", "quantities": [{"quantity": "the defect's binding energy to the wall, in eV", "methods_and_checks": ["Plane-wave PAW DFT at 0 K in the DFT code. The structures are r²SCAN+rVV10's, and the other methods are single points on those, scaled to their own lattices. No measured binding energy was found. In cells of 1.5 to 2.25 times the area, those of 54 cases in wurtzites changed on average by 7% of their mean size (one more took another form), three in PbTiO₃ by 27% and nine in HfO₂ by 23%."], "members": [{"member": "B in place of Al, neutral", "r²SCAN+rVV10": 0.303, "r²SCAN": 0.307, "PBEsol": 0.287, "LDA": 0.287, "HSE06": 0.31}, {"member": "Hf in place of Al, with a charge of +1", "r²SCAN+rVV10": 0.014, "r²SCAN": 0.015, "PBEsol": 0.025, "LDA": 0.022, "HSE06": 0.022}, {"member": "Mg in place of Al, with a charge of −1", "note": "The lowest place is at an end of the range, so a deeper one may lie beyond it.", "r²SCAN+rVV10": 0.05, "r²SCAN": 0.05, "PBEsol": 0.043, "LDA": 0.043, "HSE06": 0.048}, {"member": "Sc in place of Al, neutral", "r²SCAN+rVV10": 0.038, "r²SCAN": 0.038, "PBEsol": 0.03, "LDA": 0.031, "HSE06": 0.034}, {"member": "Si in place of Al, with a charge of +1", "r²SCAN+rVV10": 0.105, "r²SCAN": 0.104, "PBEsol": 0.102, "LDA": 0.103, "HSE06": 0.106}, {"member": "Y in place of Al, neutral", "note": "The lowest place is at an end of the range, so a deeper one may lie beyond it.", "r²SCAN+rVV10": 0.078, "r²SCAN": 0.078, "PBEsol": 0.062, "LDA": 0.066, "HSE06": 0.071}], "agreement": {"margin": 0.02, "all methods": {"on_each_member's_sign": {"agree": 5, "disagree": 0, "too_close_to_tell": 1}, "on_each_pair's_order": {"agree": 11, "disagree": 0, "too_close_to_tell": 4}}, "r²SCAN against r²SCAN+rVV10": {"on_each_member's_sign": {"agree": 5, "disagree": 0, "too_close_to_tell": 1}, "on_each_pair's_order": {"agree": 14, "disagree": 0, "too_close_to_tell": 1}, "mean_difference": 0.000667, "mean_absolute_difference_as_percent_of_the_mean_size": 1.0, "mean_absolute_difference_in_changes_between_members_as_percent_of_their_mean_size": 1.7}, "PBEsol against r²SCAN+rVV10": {"on_each_member's_sign": {"agree": 5, "disagree": 0, "too_close_to_tell": 1}, "on_each_pair's_order": {"agree": 11, "disagree": 0, "too_close_to_tell": 4}, "mean_difference": -0.0065, "mean_absolute_difference_as_percent_of_the_mean_size": 10.4, "mean_absolute_difference_in_changes_between_members_as_percent_of_their_mean_size": 10.5}, "LDA against r²SCAN+rVV10": {"on_each_member's_sign": {"agree": 5, "disagree": 0, "too_close_to_tell": 1}, "on_each_pair's_order": {"agree": 13, "disagree": 0, "too_close_to_tell": 2}, "mean_difference": -0.006, "mean_absolute_difference_as_percent_of_the_mean_size": 8.8, "mean_absolute_difference_in_changes_between_members_as_percent_of_their_mean_size": 9.0}, "HSE06 against r²SCAN+rVV10": {"on_each_member's_sign": {"agree": 5, "disagree": 0, "too_close_to_tell": 1}, "on_each_pair's_order": {"agree": 13, "disagree": 0, "too_close_to_tell": 2}, "mean_difference": 0.0005, "mean_absolute_difference_as_percent_of_the_mean_size": 4.9, "mean_absolute_difference_in_changes_between_members_as_percent_of_their_mean_size": 6.6}}}, {"quantity": "the barrier of the step through the defect, as the mean of its two directions, less the clean wall's, in eV", "methods_and_checks": ["Plane-wave PAW DFT at 0 K in the DFT code. The structures are r²SCAN+rVV10's, and the other methods are single points on those, scaled to their own lattices. These barriers are for a periodic cell, and none has been checked against a measurement. In AlN eight defects' effects on one changed by 100% of their mean size, on average, in a cell of twice the area."], "members": [{"member": "B in place of Al, neutral", "r²SCAN+rVV10": -0.403, "r²SCAN": -0.411, "PBEsol": -0.288, "LDA": -0.286, "HSE06": -0.356}, {"member": "Hf in place of Al, with a charge of +1", "r²SCAN+rVV10": -0.278, "r²SCAN": -0.27, "PBEsol": -0.256, "LDA": -0.268, "HSE06": -0.284}, {"member": "Mg in place of Al, with a charge of −1", "note": "The lowest place is at an end of the range, so a deeper one may lie beyond it.", "r²SCAN+rVV10": -0.11, "r²SCAN": -0.103, "PBEsol": -0.098, "LDA": -0.109, "HSE06": -0.101}, {"member": "Sc in place of Al, neutral", "r²SCAN+rVV10": -0.169, "r²SCAN": -0.16, "PBEsol": -0.156, "LDA": -0.167, "HSE06": -0.16}, {"member": "Si in place of Al, with a charge of +1", "r²SCAN+rVV10": 0.579, "r²SCAN": 0.583, "PBEsol": 0.536, "LDA": 0.541, "HSE06": 0.6}, {"member": "Y in place of Al, neutral", "note": "The lowest place is at an end of the range, so a deeper one may lie beyond it.", "r²SCAN+rVV10": -0.23, "r²SCAN": -0.22, "PBEsol": -0.219, "LDA": -0.23, "HSE06": -0.22}], "agreement": {"margin": 0.02, "all methods": {"on_each_member's_sign": {"agree": 6, "disagree": 0}, "on_each_pair's_order": {"agree": 14, "disagree": 0, "too_close_to_tell": 1}}, "r²SCAN against r²SCAN+rVV10": {"on_each_member's_sign": {"agree": 6, "disagree": 0}, "on_each_pair's_order": {"agree": 15, "disagree": 0}, "mean_difference": 0.005, "mean_absolute_difference_as_percent_of_the_mean_size": 2.6, "mean_absolute_difference_in_changes_between_members_as_percent_of_their_mean_size": 1.9}, "PBEsol against r²SCAN+rVV10": {"on_each_member's_sign": {"agree": 6, "disagree": 0}, "on_each_pair's_order": {"agree": 15, "disagree": 0}, "mean_difference": 0.0217, "mean_absolute_difference_as_percent_of_the_mean_size": 12.2, "mean_absolute_difference_in_changes_between_members_as_percent_of_their_mean_size": 15.1}, "LDA against r²SCAN+rVV10": {"on_each_member's_sign": {"agree": 6, "disagree": 0}, "on_each_pair's_order": {"agree": 14, "disagree": 0, "too_close_to_tell": 1}, "mean_difference": 0.0153, "mean_absolute_difference_as_percent_of_the_mean_size": 9.5, "mean_absolute_difference_in_changes_between_members_as_percent_of_their_mean_size": 14.7}, "HSE06 against r²SCAN+rVV10": {"on_each_member's_sign": {"agree": 6, "disagree": 0}, "on_each_pair's_order": {"agree": 15, "disagree": 0}, "mean_difference": 0.015, "mean_absolute_difference_as_percent_of_the_mean_size": 5.8, "mean_absolute_difference_in_changes_between_members_as_percent_of_their_mean_size": 5.5}}}, {"quantity": "the highest climb to pass the defect, in the harder direction, less the clean wall's barrier, in eV", "methods_and_checks": ["Plane-wave PAW DFT at 0 K in the DFT code. The structures are r²SCAN+rVV10's, and the other methods are single points on those, scaled to their own lattices. These barriers are for a periodic cell, and none has been checked against a measurement. In AlN eight defects' effects on one changed by 100% of their mean size, on average, in a cell of twice the area."], "members": [{"member": "B in place of Al, neutral", "r²SCAN+rVV10": 0.303, "r²SCAN": 0.307, "PBEsol": 0.287, "LDA": 0.287, "HSE06": 0.31}, {"member": "Hf in place of Al, with a charge of +1", "r²SCAN+rVV10": 0.126, "r²SCAN": 0.132, "PBEsol": 0.111, "LDA": 0.112, "HSE06": 0.119}, {"member": "Mg in place of Al, with a charge of −1", "note": "The lowest place is at an end of the range, so a deeper one may lie beyond it.", "r²SCAN+rVV10": 0.213, "r²SCAN": 0.216, "PBEsol": 0.197, "LDA": 0.193, "HSE06": 0.211}, {"member": "Sc in place of Al, neutral", "r²SCAN+rVV10": 0.133, "r²SCAN": 0.132, "PBEsol": 0.103, "LDA": 0.11, "HSE06": 0.118}, {"member": "Si in place of Al, with a charge of +1", "r²SCAN+rVV10": 0.612, "r²SCAN": 0.613, "PBEsol": 0.574, "LDA": 0.583, "HSE06": 0.633}, {"member": "Y in place of Al, neutral", "note": "The lowest place is at an end of the range, so a deeper one may lie beyond it.", "r²SCAN+rVV10": 0.265, "r²SCAN": 0.267, "PBEsol": 0.213, "LDA": 0.222, "HSE06": 0.243}], "agreement": {"margin": 0.02, "all methods": {"on_each_member's_sign": {"agree": 6, "disagree": 0}, "on_each_pair's_order": {"agree": 13, "disagree": 0, "too_close_to_tell": 2}}, "r²SCAN against r²SCAN+rVV10": {"on_each_member's_sign": {"agree": 6, "disagree": 0}, "on_each_pair's_order": {"agree": 14, "disagree": 0, "too_close_to_tell": 1}, "mean_difference": 0.0025, "mean_absolute_difference_as_percent_of_the_mean_size": 1.0, "mean_absolute_difference_in_changes_between_members_as_percent_of_their_mean_size": 1.5}, "PBEsol against r²SCAN+rVV10": {"on_each_member's_sign": {"agree": 6, "disagree": 0}, "on_each_pair's_order": {"agree": 13, "disagree": 0, "too_close_to_tell": 2}, "mean_difference": -0.0278, "mean_absolute_difference_as_percent_of_the_mean_size": 10.1, "mean_absolute_difference_in_changes_between_members_as_percent_of_their_mean_size": 8.9}, "LDA against r²SCAN+rVV10": {"on_each_member's_sign": {"agree": 6, "disagree": 0}, "on_each_pair's_order": {"agree": 14, "disagree": 0, "too_close_to_tell": 1}, "mean_difference": -0.0242, "mean_absolute_difference_as_percent_of_the_mean_size": 8.8, "mean_absolute_difference_in_changes_between_members_as_percent_of_their_mean_size": 6.3}, "HSE06 against r²SCAN+rVV10": {"on_each_member's_sign": {"agree": 6, "disagree": 0}, "on_each_pair's_order": {"agree": 14, "disagree": 0, "too_close_to_tell": 1}, "mean_difference": -0.003, "mean_absolute_difference_as_percent_of_the_mean_size": 4.5, "mean_absolute_difference_in_changes_between_members_as_percent_of_their_mean_size": 9.6}}}]}